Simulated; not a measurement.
{"material": "F-43m SiC(110) on Pn-3m Cu₂O(110)", "family": "junctions of semiconductors and insulators", "design": {"substrate": "Cu2O", "film": "SiC", "fit": 1}, "method": "One abrupt interface between two stoichiometric slabs in vacuum, at 0 K, with the film strained to the substrate. Indices are on the axes of each space group's standard setting. Each crystal was relaxed beforehand in r²SCAN+rVV10 in VASP. The learned potential PET-MAD ranked its faces and endings, and with D3 chose the arrangement, and but for magnetic metals and some other magnets set the film's thinning and inner displacements and each slab's far face, which DFT holds as they are. r²SCAN+rVV10 in our DFT code (PAW, 480 eV, dipole correction) relaxed up to 6 Å on each side of the interface, and the same atoms of each slab alone, for up to three pairs of endings. The values are those of the pair with the highest work of separation less the cost of its two cuts, which is the potential's less what the bare slabs gain in DFT. That pair's bare substrate is then looked up in a table, made once beforehand, of the slabs that this library's calculations relaxed for the same cut of that face. The lowest in the same cell and on the same k-mesh is taken, unless one on another mesh, or in a smaller cell that tiles this one, is clearly lower. Any with more paired anions is passed over. The table's slab is run as it stands, in this cell and on this k-mesh, and here it's 0.18 J/m² lower than the search's own. So the work of separation, the substrate's bare levels and the dipole are that slab's. The bare film is the search's own, and may not be its lowest. The field that carries the joined cell's band edges to the interface is still fitted with the search's own slab. Band edges are those of the unstrained bulk crystals in HSE06, plus any spin–orbit shift, lined up by the atoms' potentials in each slab's middle, and followed to the interface along any field there. The spin–orbit shifts of Cu₂O are from r²SCAN in VASP.", "check_against_measurements": {"summary": "The valence offsets were compared with published measurements on 103 pairs, whatever face was measured, and the conduction offsets on 40, many of them derived from measured gaps. They were 0.91 and 0.93 eV off (root mean square). Half of the valence offsets were within 0.38 eV, but 19 missed by over 1 eV, and the worst by 3.9 eV. Sorted afterwards, those with a face that is said to be made neutral by a partly filled plane, or with a warning of a field, did no better than predicting no change, and those with a gap of over 6 eV were about 1.2 eV off. The work and the dipole are unchecked. About a fifth of the library was added after this comparison: most of its magnets, ordered alloys and semimetals, every crystal of over 24 atoms, and those with Pr, Nd or a noble gas.", "properties": {"valence offset": {"bar": "missed, with a mean error in a change of 0.92 eV, against a bar of 0.35 and 1.76 for predicting no change", "least_change_taken_as_resolved": "0.95 eV"}, "conduction offset": {"bar": "missed, with a mean error in a change of 0.70 eV, against a bar of 0.35 and 1.42 for predicting no change", "least_change_taken_as_resolved": "0.95 eV"}}}, "known_limit": "Our DFT code often warns that a k-mesh, which is shifted off Γ, lacks the crystal's symmetry. For 107 bulk crystals with that warning, the HSE06 gaps were within 0.1 eV of VASP's. Its effect on the slabs is untested.", "warnings": ["Nothing tests how far the two crystals would react in time, or whether this interface could be grown. Other faces, endings or oxygen contents can give very different values."], "caution": "Some of these results are doubtful; see the notes after them.", "substrate": {"formula": "Cu2O", "space_group": "Pn-3m", "lattice_lengths_A": [4.24, 4.24, 4.24], "face": "(110)", "cells_in_the_ending": 1, "outer_planes_before_relaxing": "Cu, Cu₂O₂ at 1.5 Å, Cu₂ at 3.0 Å (the cut goes through a plane of Cu₂, and leaves it partly filled, with Cu)", "on_the_relaxed_bare_face": "each element's outermost atom lies at a depth of 0.0 Å for Cu and 0.4 Å for O", "hse06_gap_eV": 1.95, "r2scan_rvv10_gap_without_spin_orbit_coupling_eV": 0.79, "spin_orbit_coupling_included": true, "bare_ionisation_energy_eV": 5.28, "bare_electron_affinity_eV": 3.33}, "film": {"formula": "SiC", "space_group": "F-43m", "lattice_lengths_A": [4.35, 4.35, 4.35], "face": "(110)", "cells_in_the_ending": 1, "outer_planes_before_relaxing": "SiC, SiC at 1.5 Å", "on_the_relaxed_bare_face": "each element's outermost atom lies at a depth of 0.0 Å for C and 0.3 Å for Si", "note": "The lattice lengths are the unstrained crystal's, and the bare levels the strained film's.", "hse06_gap_eV": 2.22, "r2scan_rvv10_gap_without_spin_orbit_coupling_eV": 1.68, "spin_orbit_coupling_included": false, "bare_ionisation_energy_eV": 6.54, "bare_electron_affinity_eV": 4.31}, "fit": "2 cells of SiC(110) on 1 of Cu₂O(110), with [001] along [001], in 25.4 Å² and 96 atoms; the film is strained by −2.5% and −2.5% in the plane and +0.9% along its normal", "values": {"valence_offset_eV": -0.25, "conduction_offset_eV": 0.02, "work_of_separation_J_per_m2": 2.63, "shortest_distance_across_A": 1.71, "interface_dipole_eV": 1.01, "alignment": "between types I and II, as the two conduction edges are nearly level"}, "standard_errors": {}, "definitions": {"valence_offset_eV": "The film's valence edge less the substrate's.", "conduction_offset_eV": "The film's conduction edge less the substrate's.", "work_of_separation_J_per_m2": "The energy to part the interface into two relaxed slabs, with the film still strained.", "shortest_distance_across_A": "The shortest distance between an atom of the substrate and one of the film.", "interface_dipole_eV": "How far joining raises the film's levels against the substrate's, from where a common vacuum level puts them."}, "search": ["the learned potential PET-MAD, with D3's dispersion, relaxed 32 placings, and has a work of separation of 2.95 J/m² for this one, against its own bare slabs", "Cu₂O ends, before relaxing and in one cell of its face, in Cu, Cu₂O₂ at 1.5 Å, Cu₂ at 3.0 Å (the cut goes through a plane of Cu₂, and leaves it partly filled, with Cu)", "SiC ends, before relaxing and in one cell of its face, in SiC, SiC at 1.5 Å"], "other_endings": [], "bonding": "shortest distance across 1.71 Å (Si–O, the film's atom first); contacts within 1.17 times their covalent radii and 0.7 Å of both atoms' shortest: Si–O 3.9 per nm² at 1.71 Å, C–Cu 7.9 per nm² at 1.90–2.01 Å, Si–Cu 3.9 per nm² at 2.54 Å", "structure": {"cell_A": [[4.24, 0.0, 0.0], [0.0, 5.996, 0.0], [0.0, 0.0, 56.0]], "symbols": "Cu Cu Cu O O Cu Cu Cu Cu O O Cu Cu Cu Cu O O Cu Cu Cu Cu O O Cu Cu Cu Cu O O Cu Cu Cu Cu O O Cu Cu Cu Cu O O Cu Cu Cu Cu O O Cu Si C Si C Si C Si C Si C Si C Si C Si C Si C Si C Si C Si C Si C Si C Si C Si C Si C Si C Si C Si C Si C Si C Si C Si C", "substrate_atoms": 48, "positions_from_the_learned_potential_A": [[1.82, 3.0, 7.57], [3.36, 4.6, 8.39], [3.36, 1.41, 8.38], [0.05, 3.0, 8.22], [2.24, 0.0, 8.25], [1.14, 0.0, 9.7], [0.92, 3.0, 9.89], [3.24, 1.52, 11.24], [3.24, 4.49, 11.24], [0.05, 0.01, 11.2], [2.15, 3.0, 11.27], [1.06, 3.0, 12.72], [1.06, 0.0, 12.72], [3.18, 4.5, 14.22], [3.18, 1.5, 14.22], [0.0, 3.0, 14.22], [2.12, 0.0, 14.22], [1.06, 0.0, 15.72], [1.06, 3.0, 15.72], [3.18, 1.5, 17.22], [3.18, 4.5, 17.22], [0.0, 0.0, 17.22], [2.12, 3.0, 17.22], [1.06, 3.0, 18.72], [1.06, 0.0, 18.72], [3.18, 4.5, 20.22], [3.18, 1.5, 20.22], [0.0, 3.0, 20.22], [2.12, 0.0, 20.22], [1.06, 0.0, 21.72], [1.06, 3.0, 21.72], [3.18, 1.5, 23.22], [3.18, 4.5, 23.22], [0.0, 0.0, 23.22], [2.12, 3.0, 23.22], [1.06, 3.0, 24.71], [1.06, 0.0, 24.71], [2.94, 4.49, 26.09], [2.98, 1.45, 26.14], [4.01, 2.96, 25.99], [1.88, 0.01, 26.39], [1.15, 0.42, 28.07], [1.07, 3.1, 27.3], [3.53, 2.19, 28.8], [2.31, 4.76, 29.65], [0.37, 0.85, 29.73], [2.55, 3.66, 28.18], [1.43, 2.59, 30.07], [1.67, 2.26, 48.17], [0.82, 0.76, 48.43], [4.01, 0.76, 46.9], [2.95, 2.26, 46.85], [1.88, 2.26, 45.28], [0.8, 0.76, 45.31], [4.01, 0.76, 43.76], [2.93, 2.26, 43.75], [1.88, 2.26, 42.2], [0.81, 0.76, 42.2], [4.0, 0.76, 40.65], [2.93, 2.26, 40.65], [1.88, 2.26, 39.1], [0.81, 0.76, 39.1], [4.0, 0.76, 37.54], [2.93, 2.26, 37.54], [1.88, 2.26, 36.0], [0.8, 0.76, 35.99], [4.01, 0.76, 34.42], [2.93, 2.26, 34.46], [1.88, 2.26, 32.9], [0.8, 0.76, 32.84], [3.92, 0.76, 31.29], [2.9, 2.27, 31.37], [1.67, 5.26, 48.17], [0.82, 3.76, 48.43], [4.01, 3.76, 46.9], [2.95, 5.26, 46.85], [1.88, 5.26, 45.28], [0.8, 3.76, 45.31], [4.01, 3.76, 43.76], [2.93, 5.26, 43.75], [1.88, 5.26, 42.2], [0.81, 3.76, 42.2], [4.0, 3.76, 40.65], [2.93, 5.26, 40.65], [1.88, 5.26, 39.1], [0.81, 3.76, 39.1], [4.0, 3.76, 37.54], [2.93, 5.26, 37.54], [1.88, 5.26, 35.99], [0.81, 3.76, 36.01], [3.99, 3.76, 34.47], [2.92, 5.27, 34.45], [1.88, 5.27, 32.87], [0.83, 3.76, 32.95], [3.96, 3.74, 31.48], [2.95, 5.25, 31.36]], "relaxed_positions_A": [[1.82, 3.0, 7.57], [3.36, 4.6, 8.39], [3.36, 1.41, 8.38], [0.05, 3.0, 8.22], [2.24, 0.0, 8.25], [1.14, 0.0, 9.7], [0.92, 3.0, 9.89], [3.24, 1.52, 11.24], [3.24, 4.49, 11.24], [0.05, 0.01, 11.2], [2.15, 3.0, 11.27], [1.06, 3.0, 12.72], [1.06, 0.0, 12.72], [3.18, 4.5, 14.22], [3.18, 1.5, 14.22], [0.0, 3.0, 14.22], [2.12, 0.0, 14.22], [1.06, 0.0, 15.72], [1.06, 3.0, 15.72], [3.18, 1.5, 17.22], [3.18, 4.5, 17.22], [0.0, 0.0, 17.22], [2.12, 3.0, 17.22], [1.06, 3.0, 18.72], [1.06, 0.0, 18.72], [3.18, 4.5, 20.22], [3.18, 1.5, 20.22], [0.0, 3.0, 20.22], [2.12, 0.0, 20.22], [1.06, 0.0, 21.72], [1.06, 3.0, 21.72], [3.18, 1.5, 23.22], [3.18, 4.5, 23.22], [0.0, 0.0, 23.22], [2.12, 3.0, 23.22], [1.06, 3.0, 24.71], [1.06, 0.0, 24.71], [2.93, 4.53, 26.1], [2.97, 1.47, 26.16], [3.97, 3.0, 25.97], [1.86, 0.03, 26.4], [1.12, 0.39, 28.07], [0.99, 3.17, 27.28], [3.52, 2.1, 28.76], [2.26, 4.83, 29.7], [0.38, 0.85, 29.76], [2.39, 3.55, 28.35], [1.49, 2.59, 30.07], [1.7, 2.26, 48.24], [0.85, 0.76, 48.49], [4.04, 0.75, 46.97], [2.98, 2.25, 46.92], [1.92, 2.25, 45.35], [0.84, 0.76, 45.38], [4.04, 0.75, 43.82], [2.96, 2.25, 43.81], [1.92, 2.25, 42.27], [0.84, 0.76, 42.27], [4.04, 0.76, 40.72], [2.96, 2.25, 40.71], [1.92, 2.25, 39.16], [0.84, 0.76, 39.16], [4.04, 0.76, 37.61], [2.96, 2.25, 37.61], [1.92, 2.25, 36.06], [0.84, 0.75, 36.05], [4.04, 0.75, 34.48], [2.96, 2.25, 34.52], [1.92, 2.25, 32.96], [0.84, 0.76, 32.88], [3.96, 0.76, 31.33], [2.94, 2.26, 31.42], [1.7, 5.25, 48.24], [0.85, 3.75, 48.49], [4.04, 3.75, 46.97], [2.98, 5.25, 46.92], [1.92, 5.25, 45.35], [0.84, 3.75, 45.38], [4.04, 3.75, 43.82], [2.96, 5.25, 43.81], [1.92, 5.25, 42.27], [0.84, 3.75, 42.27], [4.04, 3.75, 40.72], [2.96, 5.25, 40.71], [1.92, 5.25, 39.16], [0.84, 3.75, 39.16], [4.04, 3.75, 37.61], [2.96, 5.25, 37.61], [1.92, 5.26, 36.05], [0.84, 3.75, 36.07], [4.03, 3.76, 34.53], [2.96, 5.26, 34.5], [1.93, 5.26, 32.93], [0.86, 3.75, 33.01], [3.99, 3.72, 31.54], [3.0, 5.23, 31.4]], "largest_force_eV_per_A": 0.079}, "notes_on_the_results": {"warnings": ["Cu₂O's bare levels, and so the dipole, are those of its partly filled plane, and may be far from a real surface's. So may the line-up, where the crystals hardly bond.", "The joined cell has rearranged, moving an atom of Cu in Cu₂O by 2.7 Å, and another search could end elsewhere.", "The crystals have begun to react or mix, and the values include that. These atoms have lost at least half of their shortest bonds to their own crystal, and are bonded to the other: 1 Cu of Cu₂O (from O to C).", "Alone, the slab of Cu₂O has rearranged, moving an atom of Cu by 1.8 Å. Its bare levels are that slab's, and the work is measured against it.", "The method joins the film to the table's slab again only where under 0.5 J/m² of work is left, so this joined cell is the search's own, and may not be the lowest. A lower one would have a higher work, and could have another line-up and dipole.", "The comparison with measurements had each search's own bare slabs and joined cell, so it doesn't test a work that is found this way."]}, "run_times": ["structure search with the learned potential PET-MAD and D3 (96 atoms): 247 s on 16 vCPUs (Intel Xeon).", "r²SCAN+rVV10 potentials and edges of a bulk crystal in our DFT code, 2 runs (2 to 6 atoms): 6 s each on 16 vCPUs (AMD EPYC, Intel Xeon).", "HSE06 band edges of a bulk crystal in our DFT code, 2 runs (2 to 6 atoms): 8 to 9 s each on 16 vCPUs (AMD EPYC, Intel Xeon).", "r²SCAN+rVV10 relaxation of a slab in our DFT code, 3 runs (48 to 96 atoms): 27 to 271 s each on 16 vCPUs (AMD EPYC, Intel Xeon).", "r²SCAN+rVV10 single point of a slab in our DFT code, 3 runs (48 to 96 atoms): 17 to 146 s each on 16 vCPUs (AMD EPYC).", "r²SCAN+rVV10 single point of the table's slab in our DFT code (48 atoms): 32 s on 16 vCPUs (AMD EPYC).", "HSE06 band edges of Cu₂O, at listed points and over the zone, in our DFT code (6 atoms): 9 s on 16 vCPUs (AMD EPYC).", "HSE06 band edges of SiC, at listed points and over the zone, in our DFT code (2 atoms): 7 s on 16 vCPUs (Intel Xeon)."]}